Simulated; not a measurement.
{"reaction": "YCl3 + Al(CH3)3 → Y(CH3)Cl2 + Al(CH3)2Cl", "what": "Exchange of ligands in the gas: Cl on Y changes places with CH3 on the Al of Al(CH3)3.", "about": "One reaction of two uncharged molecules in the gas. The first is a precursor for atomic layer or chemical vapour deposition, a fragment of one or the product of its earlier exchanges, and the other a co-reactant, etchant, by-product or radical that it may meet. Such reactions run where doses overlap, and are only analogues of those on a surface. The reaction was listed by rule, so the same pair may react faster in another way, and its molecules may never have been made. Each is taken as a monomer, though some, such as BH3 and many of Al's, dimerise. Formulas show which atoms are joined, and no multiple bonds.", "method": {"program": "PySCF 2.15.1, in Gaussian basis sets with density fitting. Elements beyond Kr have scalar-relativistic core potentials, and lighter ones no relativity.", "search": "The learned potential OrbMol-v2 searched each molecule's shapes, conformers and spins. It sought the path from random guesses with the bonds half made, and by drawing the free molecules together, and followed each saddle down on both sides. Isomers of one complex are taken to interconvert freely.", "structures": "The lowest few forms of each molecule and the lowest path's saddles were relaxed in ωB97X-D3(BJ), in def2-TZVP with def2-SVP on C and H. So were that path's intermediates, and the reactants' complex and the deepest one where the potential binds them by over 34 kJ/mol, in one whole spin. That functional also gave the harmonic vibrations (by finite differences), the dipoles, the Mayer bond orders and the Hirshfeld charges, whose free atoms are spherical, spin-restricted Hartree–Fock ones.", "energies": "Single points on those structures in def2-TZVPD, with no counterpoise correction. ωB97M-V is the main method, and each molecule has the spin that is lowest in it. Open shells are unrestricted, and so is a singlet saddle, pair's complex or molecule with a partly filled d shell, where ωB97X-D3(BJ) finds that lower. Those states were tested for stability only in that functional, from which the others start. The d⁰ molecules of Cr, Ru and Os were tested too, unless a doubt says otherwise, but are taken as open shells only where all four functionals prefer that by 8 kJ/mol or more, since exact exchange favours it. Other singlet molecules are restricted and untested. r²SCAN has no exact exchange, and usually puts barriers too low. Spin–orbit coupling is left out, but for the levels of free O, OH and halogen atoms, which are from separate first-order PBE0 runs in our DFT code.", "CCSD(T)": "On restricted Hartree–Fock orbitals with a frozen core, in def2-TZVPP, plus MP2's change on going to def2-QZVPP. It isn't extrapolated to a complete basis. Transition metals' outer s and p shells, and the d shells of Ga to Br and In to I, are correlated in these valence bases with no counterpoise correction, which overbinds their saddles and complexes (by up to 26 kJ/mol, or 39%, in a few tests in MP2).", "thermal_terms": "Ideal gases at 1 bar, of rigid rotors with unscaled harmonic vibrations, each in one conformer. The entropy of modes under about 100 cm⁻¹ is damped by Grimme's formula. All the methods share these terms.", "rates": "Transition-state theory from the free reactants over each saddle, with Eckart's tunnelling. That is in series with their meeting, as hard spheres 5 Å across, and with the products' parting, by detailed balance with such a meeting (or for a single product, with its falling apart at kT/h). They're forward rates, in the limit of high pressure, with any complex in a steady state. An error of 10 kJ/mol changes one eightfold at 300 °C. The shared entropies' error can be tenfold too, and isn't in the spread."}, "known_errors": ["Against measurements on small molecules, ωB97M-V missed three of our five marks. Its reaction enthalpies are off by 7 kJ/mol on average (8%) in 27 cases with no transition metal, which passed, and by 20 (24%) in 14 with one, which missed. Its 16 rates of abstraction are off threefold on average, which passed. Its 12 other rates are off twentyfold, and their changes between like cases by 106%, which missed. The worst are its only two of transition metals: Ti(NMe2)4 with NH3 is ten million times too slow, for no known reason, and Fe(CO)4 with H2, which changes spin, 20,000 times too fast. Its 20 activation energies are off by 7 kJ/mol (42%), which missed. In that order CCSD(T), which lacks that Ti case, is off by 6%, 16%, elevenfold, eightfold and 21%. Four more cases have no calculated rate. Nearly all the rates are of silanes and germanes, and none is of Mo, W, Ru, Rh or Ir, nor of an exchange between centres, a silylation, an addition to an oxo or a transfer of O.", "In 47 random cases with a rate, most of them small, a separate search from other random starts gave one over ten times higher in 1 (2%), by 300,000 times, and over ten times lower in 2.", "DFT refines only the potential's lowest saddle for a stage, unless that fails. "], "molecules": {"YCl3": {"spin": "singlet", "reacting_bonds": ["Y–Cl 2.43 Å, order 1.02"], "charges_e": ["Y +0.87"], "dipole_D": 0.06, "symmetry_number": 6}, "Al(CH3)3": {"spin": "singlet", "reacting_bonds": ["Al–C 1.96 Å, order 1.05"], "dipole_D": 0.01, "symmetry_number": 6}, "Y(CH3)Cl2": {"spin": "singlet", "reacting_bonds": ["Y–C 2.31 Å, order 0.97"], "charges_e": ["Y +0.90"], "dipole_D": 1.46, "symmetry_number": 2}, "Al(CH3)2Cl": {"spin": "singlet", "reacting_bonds": ["Al–Cl 2.11 Å, order 1.14"], "charges_e": ["Al +0.58"], "dipole_D": 2.18, "symmetry_number": 2}}, "reaction_enthalpy_at_298_K_kJ_mol": {"ωB97M-V": 63.1, "PW6B95-D3(BJ)": 64.5, "PBE0-D3(BJ)": 63.7, "r²SCAN-D4": 64.4, "CCSD(T)": 64.3, "range": "1.4 kJ/mol, 2% of their mean size", "signs": "agree"}, "of_which_zero_point_kJ_mol": -3.4, "reaction_entropy_at_298_K_J_mol_K": 29.7, "ωB97M-V_reaction_free_energy_at_1_bar_kJ_mol": {"100 °C": 51.9, "200 °C": 48.7, "300 °C": 45.5, "400 °C": 42.3}, "paths": [{"whole_spin": "singlet", "tries": 64, "path": "The lowest found. A lower one may exist.", "stages": [{"no_barrier": "On the potential the free reactants can fall together into an intermediate with both the old and the new bonds with no barrier. ωB97X-D3(BJ) single points at 24 places on that approach, from +2 to -179 kJ/mol over those molecules in their lowest spins, show none over 4 kJ/mol, though one between two of them wouldn't show, and that functional and basis tend to bind more than ωB97M-V does."}, {"no_barrier": "On the potential the free products can fall together into an intermediate with both the old and the new bonds with no barrier. ωB97X-D3(BJ) single points at 22 places on that approach, from +2 to -252 kJ/mol over those molecules in their lowest spins, show none over 4 kJ/mol, though one between two of them wouldn't show, and that functional and basis tend to bind more than ωB97M-V does."}], "lowest_complexes_found": [{"what": "an intermediate with both the old and the new bonds", "enthalpy_over_the_free_reactants_at_298_K_kJ_mol": {"ωB97M-V": -137.0, "PW6B95-D3(BJ)": -140.1, "PBE0-D3(BJ)": -141.5, "r²SCAN-D4": -141.2, "range": "4.5 kJ/mol, 3% of their mean size", "signs": "agree"}, "entropy_at_298_K_J_mol_K": -173.9, "parting": ["Y–Cl 2.56 Å, order 0.65", "Al–C 2.09 Å, order 0.68"], "forming": ["Y–C 2.42 Å, order 0.52", "Al–Cl 2.36 Å, order 0.50"], "charge_on_the_first_reactants_atoms_e": -0.03}, {"what": "the reactants' complex", "enthalpy_over_the_free_reactants_at_298_K_kJ_mol": {"ωB97M-V": -76.5, "PW6B95-D3(BJ)": -76.1, "PBE0-D3(BJ)": -79.7, "r²SCAN-D4": -78.9, "range": "3.6 kJ/mol, 5% of their mean size", "signs": "agree"}, "entropy_at_298_K_J_mol_K": -139.9, "parting": ["Y–Cl 2.45 Å, order 0.98", "Al–C 1.99 Å, order 0.90"], "forming": ["Y–C 2.60 Å, order 0.38", "Al–Cl 5.49 Å, order 0.00"], "charge_on_the_first_reactants_atoms_e": -0.28}]}], "rates": {"no_saddle": "The methods enter only by the reaction's free energy, so their agreement says nothing of the rate's error.", "°C": [100, 200, 300, 400], "log10_rate_constant_cm3_per_molecule_and_s": {"ωB97M-V": [-16.8, -14.9, -13.6, -12.7], "PW6B95-D3(BJ)": [-17.0, -15.0, -13.7, -12.8], "PBE0-D3(BJ)": [-16.9, -14.9, -13.7, -12.7], "r²SCAN-D4": [-17.0, -15.0, -13.7, -12.8], "CCSD(T)": [-17.0, -15.0, -13.7, -12.8], "range": [0.2, 0.1, 0.1, 0.1]}, "ωB97M-V_log10_chance_per_collision": [-7.3, -5.4, -4.2, -3.3], "ωB97M-V_limited_at_300_°C_by": "the products' parting, so this is only a ceiling, and the need to line up can make the real rate far lower"}, "doubts": ["Some of these results are doubtful; see the notes after them."], "notes_on_the_results": {"doubts": ["At 100 °C and 1 bar a complex's free energy in ωB97M-V is 72 kJ/mol under both the free reactants' and the products'. So once collisions have cooled it the pair can be held there, and the products may come far more slowly than this rate, which counts only free reactants."]}, "run_times": ["search over shapes, conformers and spins, with the learned potential OrbMol-v2, 4 runs (4 to 13 atoms): 12 to 28 s each on 4 vCPUs (AMD EPYC).", "ωB97X-D3(BJ) relaxations and vibrations, and single points in four functionals, in PySCF, 2 runs (4 to 7 atoms): 78 to 115 s each on 8 vCPUs (AMD EPYC, Intel Xeon).", "ωB97X-D3(BJ) relaxations and vibrations, and single points in four functionals, in PySCF, 2 runs (10 to 13 atoms): 141 to 320 s each on 4 vCPUs (AMD EPYC).", "search for a reaction's path, with the learned potential OrbMol-v2 (17 atoms): 319 s on 16 vCPUs (AMD EPYC).", "ωB97X-D3(BJ) single points along a path, in PySCF, 2 runs (17 atoms): 417 to 485 s each on 8 vCPUs (AMD EPYC).", "ωB97X-D3(BJ) relaxation of a complex, its vibrations, and single points in four functionals, in PySCF, 2 runs (17 atoms): 1,367 to 1,384 s each on 8 vCPUs (Intel Xeon).", "CCSD(T) in a triple-zeta basis, and MP2 in that and a quadruple-zeta one, in PySCF, 4 runs (4 to 13 atoms): 117 to 398 s each on 8 vCPUs (AMD EPYC)."]}